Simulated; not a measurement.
{"series": "Pairs of an interstitial H with a defect on a site of C in 3C-SiC, at the charge +1", "what_changes": "the partner", "about": "These values are gathered from the members' own records, and the series may have further members that aren't given here. A pair of members is compared in the methods that have both. The methods disagree on it if two put it in opposite orders, each by more than any stated margin, and it's otherwise too close to tell if one is within that margin. Signs are counted likewise. A percentage is null where the mean size is within the margin. Agreement between methods doesn't show that they're right.", "quantities": [{"quantity": "the relaxation volume with the Fermi level tied to the conduction band's edge, in Å³", "methods_and_checks": ["Plane-wave PAW DFT, from supercells' stresses, with each method on its own lattice. Against measurements, and as a share of their mean size, HSE06 missed the volumes of 12 dopants in Si, Ge, GaAs and diamond by 20% on average, the pressure shifts of 16 levels in Si, Ge, GaAs and InP by 19%, and the traceless dipoles of 6 defects in Si and diamond by 26%, with every clear sign right. Most of those levels' shifts are largely the band's own. No other host was checked, and so no oxide or nitride."], "members": [{"member": "B on a site of C", "HSE06": 5.7, "DD-r²SCAN": 5.8, "r²SCAN": 5.9}, {"member": "O on a site of C", "HSE06": 3.1, "DD-r²SCAN": 3.4, "r²SCAN": 3.5}, {"member": "a vacancy of C", "HSE06": 0.4, "DD-r²SCAN": 0.7, "r²SCAN": 0.8}], "agreement": {"margin": 0.7, "all methods": {"on_each_member's_sign": {"agree": 2, "disagree": 0, "too_close_to_tell": 1}, "on_each_pair's_order": {"agree": 3, "disagree": 0}}, "DD-r²SCAN against HSE06": {"on_each_member's_sign": {"agree": 2, "disagree": 0, "too_close_to_tell": 1}, "on_each_pair's_order": {"agree": 3, "disagree": 0}, "mean_difference": 0.233, "mean_absolute_difference_as_percent_of_the_mean_size": 7.6, "mean_absolute_difference_in_changes_between_members_as_percent_of_their_mean_size": 3.8}, "r²SCAN against HSE06": {"on_each_member's_sign": {"agree": 2, "disagree": 0, "too_close_to_tell": 1}, "on_each_pair's_order": {"agree": 3, "disagree": 0}, "mean_difference": 0.333, "mean_absolute_difference_as_percent_of_the_mean_size": 10.9, "mean_absolute_difference_in_changes_between_members_as_percent_of_their_mean_size": 3.8}}}]}